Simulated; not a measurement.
{"property": "wetting of a surface by a metal: the energies of its first pseudomorphic layers", "metal": "Mo", "substrate": "V(110)", "series": ["Whole layers on V(110), by the metal", "Whole layers of Mo, by the substrate"], "slab": "The slab was cut from the bulk crystal, and its lowest 2 atoms are held. Its cell has 8 atoms.", "method": "Plane-wave PAW DFT in our DFT code, with a dipole correction, a 18×16 k-mesh and 0.15 eV of Gaussian smearing, from which the energies are extrapolated to none. r²SCAN+rVV10 (cutoff 450 eV) chose the structures. PBEsol (420 eV), rev-vdW-DF2 (420 eV) and RPBE (420 eV) relaxed those again wherever they give a value, with no wider search. Each of these has its own lattice constant. r²SCAN+rVV10 in VASP (600 eV) gives single points on r²SCAN+rVV10's structures, for which two starts of the spins were tried. In our DFT code each final energy had a search for lower electronic states with collinear spins, which doesn't try every magnetic order. There is no spin–orbit, zero-point or thermal term, and no vibrations were calculated. The free atom is in each method's lowest state, which needn't be the real atom's.", "search": "Each layer has one atom in the face's smallest cell. It was relaxed from each deep hollow of the best stack so far. Each method then relaxed the best again from a shifted start with no symmetry, while the other places may be saddles. The buried layer began as the first, with its atom and the substrate's top one swapped. The face's smallest cell allows nothing with a longer period, such as a slightly denser or looser layer, a dislocation, a ripple, or an alloy or antiferromagnetic order within a layer, any of which could lie lower. The clean face is unreconstructed too, which favours wetting where the real one reconstructs.", "definitions": "A layer's energy is the best stack's with it less the best without it, for each atom, over the unstrained bulk metal. If the first is negative, a whole layer is lower than large islands on this bare surface, so the metal wets it in equilibrium. If it's positive, this pseudomorphic layer alone doesn't wet.", "known_errors": "This method missed our own mark against measurements. In r²SCAN+rVV10 the first layer's sign gave the observed growth in 29 of 35 pairs, and wrongly said 'wets' in 1 and 'does not wet' in 5, while guessing that metals alone are wetted gets 29. Most of the latter misses are cobalt's. Real growth needn't be in equilibrium, and no nitride or carbide was among those pairs. On twelve of their own faces, metals' layers, which should be zero, were within 0.04 eV of it (about 1% of their cohesive energies). The smallest cell can hold a layer that isn't stable. Growing a stack layer by layer can miss a lower one. ", "doubts": ["Some of these results are doubtful; see the notes after them."], "layers'_energies_over_the_bulk_metal_eV": {"layer 1": {"r²SCAN+rVV10": -0.08, "PBEsol": -0.06, "rev-vdW-DF2": -0.05, "RPBE": -0.08}, "layer 2": {"r²SCAN+rVV10": 0.29, "PBEsol": 0.28, "rev-vdW-DF2": 0.28, "RPBE": 0.23}, "layer 3": {"r²SCAN+rVV10": 0.19, "PBEsol": 0.19, "rev-vdW-DF2": 0.18, "RPBE": 0.14}}, "agreement_on_the_sign": {"layer 1": "all 4 methods agree", "layer 2": "all 4 methods agree", "layer 3": "all 4 methods agree"}, "first_layer's_change_of_the_surface_energy_J_per_m2": {"r²SCAN+rVV10": -0.2, "PBEsol": -0.15, "rev-vdW-DF2": -0.12, "RPBE": -0.2}, "first_layer's_binding_against_free_atoms_eV": {"r²SCAN+rVV10": 6.07, "PBEsol": 7.18, "rev-vdW-DF2": 6.81, "RPBE": 5.73, "r²SCAN+rVV10 in VASP": 6.05}, "first_layer_buried_under_the_substrate's_top_layer_over_lying_on_it_eV": {"r²SCAN+rVV10": 0.11, "PBEsol": 0.09, "rev-vdW-DF2": 0.08, "RPBE": 0.08, "r²SCAN+rVV10 in VASP": 0.11}, "free_atom's_unpaired_electrons": {"r²SCAN+rVV10": 6.0, "PBEsol": 6.0, "rev-vdW-DF2": 6.0, "RPBE": 6.0, "r²SCAN+rVV10 in VASP": 6.0}, "bulk_metal_cohesive_energy_eV": {"r²SCAN+rVV10": 5.99, "PBEsol": 7.12, "rev-vdW-DF2": 6.76, "RPBE": 5.65}, "in_r²SCAN+rVV10": {"surface_cell_ang": [[2.577, 0.0], [1.718, 2.429]], "bulk_metal": "bcc, with a = 3.143 Å", "principal_strains_of_the_layers_percent": {"against its own bcc (110)": [-5.3, -5.3]}, "clean_slab": {"work_function_eV": 4.67}, "with 1 layer": {"neighbours_beneath_from_the_first_layer_up": ["2 V at 2.62 Å and 2 V at 3.01 Å, and straight above V at a depth of 4.25 Å"], "bader_charges_from_the_first_layer_up_e": [-0.31], "Hirshfeld_moments_from_the_first_layer_up_muB": [0.0], "top_layer's_d_band_centre_within_-10_to_8_eV_of_the_Fermi_level_eV": -0.05, "work_function_eV": 4.85, "atoms_ang": ["V 0.000 0.000 2.000", "V 0.859 1.215 4.104", "V 0.000 -0.001 6.197", "V 0.859 1.212 8.298", "V -0.001 -0.004 10.410", "V 0.857 1.210 12.522", "V -0.002 -0.005 14.604", "V 0.856 1.209 16.706", "Mo 1.714 2.423 18.858"]}, "with 2 layers": {"neighbours_beneath_from_the_first_layer_up": ["2 V at 2.67 Å and 2 V at 3.06 Å, and straight above V at a depth of 4.31 Å", "2 Mo at 2.73 Å and 2 Mo at 3.11 Å, and straight above V at a depth of 4.51 Å"], "bader_charges_from_the_first_layer_up_e": [-0.2, -0.06], "Hirshfeld_moments_from_the_first_layer_up_muB": [0.0, 0.0], "top_layer's_d_band_centre_within_-10_to_8_eV_of_the_Fermi_level_eV": -0.24, "work_function_eV": 4.95, "atoms_ang": ["V 0.000 0.000 2.000", "V 0.859 1.215 4.104", "V 0.000 -0.002 6.196", "V 0.859 1.209 8.299", "V 0.000 -0.010 10.404", "V 0.859 1.202 12.520", "V 0.000 -0.015 14.614", "V 0.859 1.198 16.699", "Mo 1.718 2.413 18.922", "Mo 2.577 3.628 21.208"]}, "with 3 layers": {"neighbours_beneath_from_the_first_layer_up": ["2 V at 2.65 Å and 2 V at 3.04 Å, and straight above V at a depth of 4.29 Å", "2 Mo at 2.77 Å and 2 Mo at 3.15 Å, and straight above V at a depth of 4.54 Å", "2 Mo at 2.72 Å and 2 Mo at 3.10 Å, and straight above Mo at a depth of 4.62 Å"], "bader_charges_from_the_first_layer_up_e": [-0.23, 0.03, -0.05], "Hirshfeld_moments_from_the_first_layer_up_muB": [0.0, 0.0, 0.0], "top_layer's_d_band_centre_within_-10_to_8_eV_of_the_Fermi_level_eV": -0.25, "work_function_eV": 5.0, "atoms_ang": ["V 0.000 0.000 2.000", "V 0.859 1.215 4.104", "V 0.000 0.000 6.198", "V 0.859 1.215 8.298", "V 0.000 0.000 10.405", "V 0.858 1.214 12.516", "V -0.001 -0.001 14.610", "V 0.858 1.212 16.703", "Mo 1.716 2.426 18.901", "Mo 2.574 3.641 21.239", "Mo 3.433 4.855 23.520"]}, "with the buried layer": {"top_atoms_ang": ["V 0.859 1.218 12.513", "V 0.001 0.004 14.591", "Mo 0.860 1.218 16.812", "V 1.719 2.433 18.978"]}}, "notes_on_the_results": {"doubts": ["The program questioned the state or energy of the buried layer in r²SCAN+rVV10 (unconfirmed_state) and the clean slab in r²SCAN+rVV10 (unconfirmed_state).", "The clean slab is magnetic in r²SCAN+rVV10, which may be an artefact, and the energies there include whatever of that magnetism the metal quenches."]}, "run_times": ["r²SCAN+rVV10 relaxation of a bulk metal in our DFT code, 2 runs (1 atoms): 9 to 10 s each on 8 vCPUs (AMD EPYC).", "r²SCAN+rVV10 relaxation of a clean slab in our DFT code (8 atoms): 446 s on 16 vCPUs (AMD EPYC).", "r²SCAN+rVV10 relaxation of whole layers, with the search for lower states, in our DFT code, 8 runs (9 to 11 atoms): 550 to 947 s each on 8 vCPUs (AMD EPYC).", "r²SCAN+rVV10 relaxation of whole layers from a shifted start, with no symmetry, in our DFT code, 4 runs (9 to 11 atoms): 130 to 441 s each on 8 vCPUs (AMD EPYC).", "PBEsol relaxation of a bulk metal in our DFT code, 2 runs (1 atoms): 7 to 11 s each on 8 vCPUs (AMD EPYC).", "PBEsol relaxation of a clean slab in our DFT code (8 atoms): 26 s on 16 vCPUs (AMD EPYC).", "PBEsol relaxation of whole layers, with the search for lower states, in our DFT code, 4 runs (9 to 11 atoms): 94 to 150 s each on 8 vCPUs (AMD EPYC).", "PBEsol relaxation of whole layers from a shifted start, with no symmetry, in our DFT code, 4 runs (9 to 11 atoms): 36 to 146 s each on 8 vCPUs (AMD EPYC).", "rev-vdW-DF2 relaxation of a bulk metal in our DFT code, 2 runs (1 atoms): 7 to 11 s each on 8 vCPUs (AMD EPYC).", "rev-vdW-DF2 relaxation of a clean slab in our DFT code (8 atoms): 33 s on 16 vCPUs (AMD EPYC).", "rev-vdW-DF2 relaxation of whole layers, with the search for lower states, in our DFT code, 4 runs (9 to 11 atoms): 107 to 168 s each on 8 vCPUs (AMD EPYC).", "rev-vdW-DF2 relaxation of whole layers from a shifted start, with no symmetry, in our DFT code, 4 runs (9 to 11 atoms): 37 to 115 s each on 8 vCPUs (AMD EPYC).", "RPBE relaxation of a bulk metal in our DFT code, 2 runs (1 atoms): 7 to 10 s each on 8 vCPUs (AMD EPYC).", "RPBE relaxation of a clean slab in our DFT code (8 atoms): 33 s on 16 vCPUs (AMD EPYC).", "RPBE relaxation of whole layers, with the search for lower states, in our DFT code, 4 runs (9 to 11 atoms): 127 to 225 s each on 8 vCPUs (AMD EPYC).", "RPBE relaxation of whole layers from a shifted start, with no symmetry, in our DFT code, 4 runs (9 to 11 atoms): 38 to 103 s each on 8 vCPUs (AMD EPYC).", "r²SCAN+rVV10 single point of a clean slab, with the search for lower states, in our DFT code (8 atoms): 440 s on 16 vCPUs (AMD EPYC).", "r²SCAN+rVV10 states of a free atom in our DFT code (1 atoms): 25 s on 8 vCPUs (AMD EPYC).", "PBEsol single point of a clean slab, with the search for lower states, in our DFT code (8 atoms): 38 s on 16 vCPUs (AMD EPYC).", "PBEsol states of a free atom in our DFT code (1 atoms): 10 s on 8 vCPUs (AMD EPYC).", "rev-vdW-DF2 single point of a clean slab, with the search for lower states, in our DFT code (8 atoms): 41 s on 16 vCPUs (AMD EPYC).", "rev-vdW-DF2 states of a free atom in our DFT code (1 atoms): 18 s on 8 vCPUs (AMD EPYC).", "RPBE single point of a clean slab, with the search for lower states, in our DFT code (8 atoms): 55 s on 16 vCPUs (AMD EPYC).", "RPBE states of a free atom in our DFT code (1 atoms): 9 s on 8 vCPUs (AMD EPYC)."]}